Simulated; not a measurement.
{"formula": "Fr2KPdF6", "space_group": "I4/mmm", "property": "magnetic ground state among collinear orders", "method": {"name": "r²SCAN", "program": "dft", "known_error": "On insulators without a U in our tests, it told rightly whether a magnet has a net moment or is an antiferromagnet in 124 of 135, missed measured ordered moments by 0.4 μB on average, and gave an order to 9 of 22 that really have none."}, "notes": ["The moments are spins alone, and a site's is that within a sphere whose radius is about 0.4 of its atom's shortest bond.", "A label such as F1 counts that element's sites, in the structure's order.", "The values with spin–orbit coupling rest on a further run, with no atom moved and the spins started along c. All the others leave it out.", "Rough estimates, from structures that learned potentials relaxed, put some other structures of this formula higher, and DFT didn't calculate them.", "Nearly all the compounds of Fr from which the hull is built are copies of like elements' compounds, so a missing competing phase is likelier than usual."], "caution": "Some of these results are doubtful; see the notes after them.", "structure": {"cell": {"a": 6.434, "c": 9.513}, "sites": [["Fr", "4d", 0, 0.5, 0.25], ["K", "2a", 0, 0, 0], ["Pd", "2b", 0, 0, 0.5], ["F", "4e", 0, 0, 0.2693], ["F", "8h", 0.2835, 0.2835, 0]], "relaxed_in": "r²SCAN", "starting_structure": "a guess, made by putting other elements into another crystal's structure, with its cell estimated from like compounds, by learned potentials and a fit to DFT's volumes"}, "values": {"magnetic_order": "antiferromagnetic", "kind_of_order_is_decided_in_this_method": true, "net_moment_μB_per_formula_unit": 0.0, "site_moments_μB": {"Pd": [0.61, -0.61], "F1": [0.13, -0.13]}, "with_spin_orbit": {"sizes_of_spin_moments_μB": {"Pd": 0.6}}, "without_it_on_the_same_k_points": {"sizes_of_spin_moments_μB": {"Pd": 0.61}}, "list_of_orders": [{"order": "the ground state's order (spins opposed in half of the Pd–Pd pairs at 6.43 Å and half at 6.58 Å)", "energy_meV_per_magnetic_atom": -0.5}, {"order": "spins opposed in none of the Pd–Pd pairs at 6.43 Å and all at 6.58 Å", "energy_meV_per_magnetic_atom": -0.4}, {"order": "spins opposed in all of the Pd–Pd pairs at 6.43 Å and half at 6.58 Å", "energy_meV_per_magnetic_atom": 0.0}, {"order": "parallel spins", "energy_meV_per_magnetic_atom": 0}]}, "ground_state": {"method": "r²SCAN", "program": "dft", "energy_above_hull_meV_per_atom": 0}, "notes_on_the_results": {"notes": ["By their coarse meshes of k-points, the list's energies can be several meV off.", "The lowest orders that were compared lie within 1 meV per magnetic atom of each other, so in this method the crystal would order only below about 10 K, if at all, unless other pairs of spins couple more strongly.", "Spins are opposed in half of the Pd–Pd pairs at 6.43 Å and in half at 6.58 Å. The spins form alternating (101) layers, 5.3 Å apart. With its spins parallel, the net moment is 1.00 μB per formula unit, which counts the spin outside the spheres too.", "This is the lowest state found from five collinear starts. The list's distances and energies, per Pd, are from rougher runs with fewer k-points, on the structure relaxed from parallel spins. With the full k-points, and relaxed only where that promised a gain, this state lies 0.5 meV per Pd below parallel spins. Relaxing this order promised next to no gain, so its structure is the one to which the parallel start relaxed. The list leaves out the state without moments, which lies at +403.", "Without a U, the gap in r²SCAN of a compound with moments on an open d shell can be several times too narrow."]}}